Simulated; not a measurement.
{"formula": "KTc2O2F9", "space_group": "P2/c", "property": "magnetic ordering temperature, exchange couplings and magnons", "method": {"name": "r²SCAN+rVV10 fit to collinear orders' energies, with a classical Monte Carlo", "program": "The DFT code and UppASD 6.0.2", "known_error": "On insulators in our tests, it came within a quarter of the measured ordering temperature for 8 of 17, and was mostly too high."}, "notes": ["These values belong to the calculated collinear order, which may well not be the real one, and another order would have others.", "The couplings are from the energies of collinear orders, with the relaxed crystal held. 14 runs were made, in cells of up to 56 atoms. The k-meshes have 16 to 32 points.", "The model leaves out anisotropy, which can hold a collinear order against a small gain.", "The Curie–Weiss temperature is much rougher than an ordering temperature, and can have the wrong sign where couplings compete.", "A coupling's neighbours are the number of such pairs that an atom of its first site has, on average.", "With the same couplings, quantum spins S would have mean-field and Curie–Weiss temperatures (S + 1)/S times as large as these classical ones.", "The remaining notes are on the crystal's structure and ground state.", "Without a U, the gap in r²SCAN+rVV10 of a compound with moments on an open d shell can be several times too narrow.", "r²SCAN+rVV10 can choose the wrong magnetic order, or give one to a crystal that really has none."], "caution": "Some of these results are doubtful; see the notes after them.", "structure": {"cell": {"a": 5.414, "b": 4.926, "c": 14.651, "beta": 105.6}, "sites": [["K", "2e", 0, 0.1547, 0.25], ["Tc", "4g", 0.358, 0.2588, 0.6089], ["O", "4g", 0.2471, 0.3875, 0.5033], ["F", "2f", 0.5, 0.9017, 0.25], ["F", "4g", 0.1076, 0.3802, 0.666], ["F", "4g", 0.1875, 0.0751, 0.0942], ["F", "4g", 0.3517, 0.0758, 0.9041], ["F", "4g", 0.4275, 0.4582, 0.3344]], "relaxed_in": "r²SCAN+rVV10", "starting_structure": "a guess, made by putting other elements into another crystal's structure, and relaxing or resizing it with learned potentials"}, "values": {"curie_temperature_K": null, "mean_field_temperature_K": null, "curie_weiss_temperature_K": 0.11, "model_keeps_the_order": false, "magnon_bandwidth_meV": null, "mean_spins_with_what_they_induce_μB": {"Tc": 1.0}, "chief_couplings": [{"pair": "Tc–Tc", "distance_Å": 4.01, "neighbours": 1, "J_meV": 0.04}, {"pair": "Tc–Tc", "distance_Å": 4.56, "neighbours": 1, "J_meV": -0.06}, {"pair": "Tc–Tc", "distance_Å": 4.66, "neighbours": 1, "J_meV": 0.03}, {"pair": "Tc–Tc", "distance_Å": 4.92, "neighbours": 2, "J_meV": 0.22}, {"pair": "Tc–Tc", "distance_Å": 4.92, "neighbours": 1, "J_meV": -0.04}, {"pair": "Tc–Tc", "distance_Å": 5.41, "neighbours": 2, "J_meV": -0.19}]}, "ground_state": {"method": "r²SCAN+rVV10", "program": "dft", "energy_above_hull_meV_per_atom": 0, "magnetic_order": "ferromagnetic", "kind_of_order_is_decided_in_this_method": false}, "notes_on_the_results": {"notes": ["They are fitted to E = −Σ J e·e over pairs of unit vectors, so a positive J favours parallel spins. There are 7 couplings, out to 5.4 Å, which take in those of longer bonds. Of the couplings, 1 is too small to tell from none, and taken as none. The fit misses the energies by 0.00 meV per spin, where those energies span 0.91 meV per spin. One of the orders lies 0.39 meV per spin below the calculated order.", "All of one atom's couplings add up to: Tc +0.03 meV.", "Cooled in UppASD, the model ends in another collinear order, 0.43 meV per spin below this order. That gain is 96.7% of the cooled state's energy. In that state the Tc–Tc pairs at 4.92 Å that are parallel in this order have a mean cosine of +0.33, and the Tc–Tc pairs at 5.41 Å that are parallel in this order have a mean cosine of −1.00.", "In a classical Monte Carlo (UppASD) the cooled state orders at 2.0 K, against 3.4 K in mean field. Since that state isn't the collinear order that was calculated, neither of its temperatures is given as a value.", "The remaining notes are on the crystal's structure and ground state.", "The magnetic order is undecided, since the lowest states are too close to rank with confidence.", "The gap depends on the order: in r²SCAN+rVV10 and on the same k-points, another state, with opposed spins and no net moment, has a gap that is 0.14 eV wider."]}, "run_times": {"this_property": ["r²SCAN+rVV10 single point, 14 runs (spin-polarised): from 11 s (28 atoms, 32 k-points) to 23 s (56 atoms, 16 k-points) on 16 vCPUs (Intel Xeon), summing to 3.8 min.", "UppASD, classical Heisenberg Monte Carlo temperature scan with the model's ground state (4 spins and 16 couplings per cell, supercells of some thousands of spins): 34 s on 16 vCPUs (Intel Xeon).", "Together these used 70 vCPU-minutes."]}}